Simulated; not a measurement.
{"property": "how strain changes a point defect's energies", "host": "α-quartz", "formula": "SiO2", "defect": "a vacancy of Si paired with an interstitial Li", "symbol": "v_Si–Li_i", "method": "Plane-wave PAW DFT, in a supercell of 144 sites with one k-point away from Γ, Gaussian smearing of 0.01 eV and no symmetry, at 0 K and without vibrations, dispersion or spin–orbit coupling. Each charge starts from its own lowest site, structure and spin, which a search of many sites, rebonded shapes and random moves had found in r²SCAN and HSE06, without strain and with an older build. HSE06 relaxed the atoms to 0.005 eV/Å without strain, and to 0.01 at each strain of the series. DD-r²SCAN and r²SCAN each moved the atoms again, without strain. Each method has its own lattice and elastic constants, and its cutoff's middle is 510 eV in HSE06, 570 eV in DD-r²SCAN and 570 eV in r²SCAN. DD-r²SCAN is a dielectric-dependent global hybrid on r²SCAN, whose 41.7% of exact exchange is the inverse of r²SCAN's optical permittivity. G₀W₀ gives only the slope of the host's gap, on r²SCAN's orbitals and lattice and among 4×4×2 k-points, and warned that its gap or screening isn't converged. Each relaxed cell was searched for lower electronic states, with an open shell's net spin held. A strained one starts from the unstrained structure and magnetic order, so another form may come lower under strain. Dipoles come from the stress less the perfect supercell's, averaged over the defect's own symmetry. Charged formation energies have Kumagai and Oba's correction, with r²SCAN's static permittivity and its slope in the strain. Their dipoles take the band edge's own slope, in place of the program's estimated offset.", "known_error": "Against measurements, and as a share of their mean size, HSE06 missed the volumes of 12 dopants in Si, Ge, GaAs and diamond by 20% on average, the pressure shifts of 16 levels in Si, Ge, GaAs and InP by 19%, and the traceless dipoles of 6 defects in Si and diamond by 26%, with every clear sign right. Most of those levels' shifts are largely the band's own. No other host was checked, and so no oxide or nitride.", "definitions": "Strain and stress are positive in tension. The conventional cell's a lies along x and its b in the plane of x and y, and tensors are listed as xx, yy, zz, yz, xz and xy. The elastic dipole is minus the formation energy's slope in the strain, with the atoms' chemical potentials fixed. The relaxation volume is that energy's slope in the pressure, where 1 Å³ is 6.24 meV/GPa. It's the crystal's change of volume at a fixed number of sites. An atom's listed neighbours are only its nearest, and may leave out bonds that are over about a tenth longer. So these volumes and the series leave out the new site that a vacancy's atom may take elsewhere, which its formation volume and enthalpy would include. A charged defect's values depend on where its electrons go, and have the Fermi level tied to the valence band's top unless they name the conduction band. Where a strain splits either edge, dipoles and slopes take its mean, while the series takes the highest valence state and the lowest conduction one. Under biaxial strain the crystal is a film on the named plane with a free face, and under uniaxial stress a bar along the named direction with free sides, both by linear elasticity. Slopes are for the printed orientation under each equivalent plane or direction. The series takes at each sign the one that lowers the energy most, as if the defect could turn. The values hold only for the printed form and its copies under the host's symmetry. Any form on an unlike site or along an unlike bond wasn't strained, though it can lie close in energy and have slopes of the other sign.", "notes": ["In this host relaxation volumes, and the slopes that follow from them, can depend on the supercell's size. In r²SCAN a larger supercell changed 5 of 14 tested states' relaxation volumes in this host by 12 to 26%.", "A charged state's volume from the pressure series' energies is rough in this host. A level that involves a strongly relaxed state can depend on the cell. ", "By the search it can also take the charge -3, -1, 0 and +1, at which it wasn't strained.", "All the methods share a supercell and k-point that needn't have the host's symmetry. Where an unpaired electron has nearly equal orbitals to choose from, that can pick one or turn the dipole.", "At a biaxial strain of +2% in HSE06, the charge -2 may have changed its form, as an atom moved 0.33 Å."], "host_crystal": {"space_group": "P3_221", "a_b_c_Å": {"HSE06": [4.982, 4.982, 5.467], "DD-r²SCAN": [4.904, 4.904, 5.392], "r²SCAN": [4.919, 4.919, 5.416]}, "volume_per_atom_Å3": {"HSE06": 13.06, "DD-r²SCAN": 12.48, "r²SCAN": 12.61}, "bulk_modulus_GPa": {"HSE06": 32, "DD-r²SCAN": 36, "r²SCAN": 38}, "elastic_constants_in_HSE06_GPa": {"C11": 87, "C12": -3, "C13": 7, "C14": 20, "C24": -20, "C33": 94, "C44": 55, "C56": 20, "C66": 45}, "band_gap_eV": {"HSE06": 7.7, "DD-r²SCAN": 10.63, "r²SCAN": 6.61}, "gap_under_pressure_meV_per_GPa": {"HSE06": 105.0, "DD-r²SCAN": 129.0, "r²SCAN": 93.1, "G₀W₀": 77.2}, "dipole_to_add_per_unit_charge_for_the_conduction_band_in_HSE06_eV": [3.5, 3.5, 3.0, 0.0, 0.0, 0.0]}, "states": [{"charge": -2, "net_spin_μB": 1, "structure_in_HSE06": {"point_group_within_0.04_Å": "1", "in_words": "One Li has 4 O at 1.79 to 1.90 Å, and lies 0.38 Å from a site of Si, which in the perfect crystal has 4 neighbours at a mean 1.61 Å. The host's other largest moves are O by 0.57 Å, O by 0.51 Å, O by 0.44 Å and O by 0.41 Å. The largest moments, in μB, are 0.59 on O and 0.32 on O.", "nearest_atoms_Å": ["Li 0.00 0.00 0.00", "O -0.56 -1.52 0.77", "O -0.91 0.78 -1.37", "O 0.36 1.45 1.18", "O 1.86 0.25 -0.10", "O -2.48 -3.10 1.55"]}, "Bader_charges_and_volumes_in_HSE06": "Li +0.89 e and 2.8 Å³; the perfect host's O -1.68 e and 18.2 Å³; the perfect host's Si +3.35 e and 2.7 Å³", "elastic_dipole_eV": {"HSE06": [3.9, 5.6, -2.4, -2.4, 4.5, 6.2], "DD-r²SCAN": [3.1, 5.5, -2.3, -2.1, 4.8, 4.7], "r²SCAN": [3.3, 5.0, -2.3, -2.3, 4.8, 4.7]}, "relaxation_volume_Å3": {"HSE06": 13.5, "DD-r²SCAN": 10.9, "r²SCAN": 10.0}, "relaxation_volume_with_the_Fermi_level_at_the_conduction_band_Å3": {"HSE06": -20.2, "DD-r²SCAN": -30.4, "r²SCAN": -19.9}, "slopes_of_the_formation_energy": {"meV_per_%_of_biaxial_strain": {"(0 0 1)": {"HSE06": -99, "DD-r²SCAN": -90, "r²SCAN": -88}}, "meV_per_%_of_strain_under_uniaxial_stress": {"[1 0 0]": {"HSE06": -48, "DD-r²SCAN": -33, "r²SCAN": -35}, "[1 1 0]": {"HSE06": -88, "DD-r²SCAN": -71, "r²SCAN": -70}, "[0 1 0]": {"HSE06": -6, "DD-r²SCAN": -12, "r²SCAN": -5}}}}], "agreement_of_the_methods": "Each of the defect's volumes and slopes has 3 methods. Of the 6 that aren't close to zero, they agree on every sign, and their range is a median 29% of the largest size.", "series_in_HSE06": {"hydrostatic_pressure": {"volume_change_%": [-1.5, 0.0, 1.5], "pressure_GPa": [0.52, 0.0, -0.45], "band_gap_eV": [7.754, 7.702, 7.649], "charge_-2": {"change_in_formation_energy_meV": [37, 0, -46], "mean_distance_from_Li_to_its_4_nearest_O_Å": [1.845, 1.849, 1.852]}}, "biaxial_strain_on_(0 0 1)": {"strain_%": [-2.0, -1.0, 0.0, 1.0, 2.0], "stress_GPa": [-1.82, -0.88, 0.0, 0.78, 1.53], "volume_change_per_unit_strain": 1.85, "band_gap_eV": [7.834, 7.768, 7.702, 7.633, 7.55], "rise_of_the_valence_top_beyond_its_mean_slope_meV": [-1, -1, 0, 4, 21], "charge_-2": {"change_in_formation_energy_meV": [172, 91, 0, -111, -270], "mean_distance_from_Li_to_its_4_nearest_O_Å": [1.837, 1.843, 1.849, 1.856, 1.869]}}, "uniaxial_stress_along_[1 0 0]_unless_another_is_named": {"strain_%": [-1.0, 0.0, 1.0], "stress_GPa": [-0.8, 0.0, 0.8], "volume_change_per_unit_strain": 0.89, "band_gap_eV": [7.733, 7.702, 7.657], "rise_of_the_valence_top_beyond_its_mean_slope_meV": [0, 0, 13], "charge_-2": {"direction": ["[0 1 0]", null, "[1 1 0]"], "change_in_formation_energy_meV": [9, 0, -122], "mean_distance_from_Li_to_its_4_nearest_O_Å": [1.848, 1.849, 1.857]}}}, "run_times": ["HSE06 relaxation and search for lower states of the perfect supercell, in the DFT code (144 atoms): 24 s on one H200.", "HSE06 relaxation and search for lower states, in the DFT code (144 atoms): 36 s on one H100.", "HSE06 relaxations and searches for lower states under strain of the perfect supercell, in the DFT code, 2 runs (144 atoms): 36 to 37 s each on one H100.", "HSE06 relaxations and searches for lower states under strain of the perfect supercell, in the DFT code, 2 runs (144 atoms): 38 to 68 s each on one H200.", "HSE06 relaxations and searches for lower states under strain, in the DFT code (144 atoms): 195 s on one H100.", "DD-r²SCAN relaxation and search for lower states of the perfect supercell, in the DFT code (144 atoms): 47 s on one H200.", "DD-r²SCAN relaxation and search for lower states, in the DFT code (144 atoms): 64 s on one H100.", "r²SCAN relaxation and search for lower states of the perfect supercell, in the DFT code (144 atoms): 97 s on 8 vCPUs (AMD EPYC).", "r²SCAN relaxation and search for lower states, in the DFT code (144 atoms): 570 s on 8 vCPUs (Intel Xeon)."]}